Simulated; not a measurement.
{"formula": "TaRh5Al4", "space_group": "P4/mmm", "property": "plasma frequency and Fermi velocity", "method": {"name": "r²SCAN", "program": "The DFT code and BoltzTraP2 26.3.1", "known_error": "In our tests on 28 metals, its plasma frequencies missed the measured ones by 13% in the median and were mostly too high, most of all in the magnets Fe and FeSn, at 1.7 and 2.6 times the measured."}, "notes": ["BoltzTraP2 interpolated the bands from 366 irreducible k-points. The sums over the Fermi surface are at 300 K, without spin–orbit coupling. The plasma frequency is Drude's, unscreened. All electrons are taken to have one mean free path λ, which isn't calculated. Correlations that make electrons heavier are left out."], "values": {"plasma_frequency_eV": 4.59, "rms_fermi_velocity_1e5_m_per_s": 6.67, "resistivity_times_mean_free_path_1e-16_ohm_m2": 17.1, "lowest_plasma_frequency_eV": 4.37, "highest_plasma_frequency_eV": 4.69, "resistivity_times_mean_free_path_along_best_axis_1e-16_ohm_m2": 16.2, "resistivity_times_mean_free_path_along_worst_axis_1e-16_ohm_m2": 19.4}, "structure": {"cell": {"a": 2.927, "c": 15.944}, "sites": [["Ta", "1a", 0, 0, 0], ["Rh", "1d", 0.5, 0.5, 0.5], ["Rh", "2h", 0.5, 0.5, 0.1196], ["Rh", "2h", 0.5, 0.5, 0.3113], ["Al", "2g", 0, 0, 0.2128], ["Al", "2g", 0, 0, 0.4046]], "relaxed_in": "r²SCAN", "starting_structure": "a guess, made by putting other elements into a known structure and scaling its cell"}, "ground_state": {"method": "r²SCAN", "program": "dft", "energy_above_hull_meV_per_atom": 0, "magnetic_order": "none"}, "notes_on_the_results": {"notes": ["The plasma frequency is 4.69 eV in the ab plane and 4.37 along c, with a root mean square of 4.59. On their own k-mesh, these sums have 0.25 states per eV and atom at the Fermi level.", "The resistivity times λ is 16.2 × 10⁻¹⁶ Ω m² in the ab plane and 19.4 along c, with a harmonic mean of 17.1."]}, "run_times": {"this_property": ["r²SCAN single point with band energies (10 atoms, 507 k-points, bands at 63 k-points): 18 s on 4 vCPUs (Intel Xeon).", "r²SCAN single point with band energies, 4 runs (10 atoms, 507 k-points): from 9 s (bands at 156 k-points) to 14 s (bands at 320 k-points) on 16 vCPUs (AMD EPYC), summing to 43 s.", "BoltzTraP2, band interpolation and Boltzmann transport, 3 runs (10 atoms): from 11 s (12 bands, 366 irreducible k-points) to 14 s (10 bands, 156 irreducible k-points) on 4 vCPUs (Intel Xeon), summing to 37 s.", "Together these used 15 vCPU-minutes."]}}